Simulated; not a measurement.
{"material": "P4₃2₁2 Y₂Ge₂O₇(100) on Pnma SrY₂O₄(100)", "family": "junctions of semiconductors and insulators", "design": {"substrate": "SrY2O4", "film": "Y2Ge2O7", "fit": 1}, "method": "One abrupt interface between two stoichiometric slabs in vacuum, at 0 K, with the film strained to the substrate. Indices are on the axes of each space group's standard setting. Each crystal was relaxed beforehand in r²SCAN+rVV10 in VASP. The learned potential PET-MAD ranked its faces and endings, and with D3 chose the arrangement, and but for magnetic metals and some other magnets set the film's thinning and inner displacements and each slab's far face, which DFT holds as they are. r²SCAN+rVV10 in our DFT code (PAW, 480 eV, dipole correction) relaxed up to 6 Å on each side of the interface, and the same atoms of each slab alone, for up to three pairs of endings. The values are those of the pair with the highest work of separation less the cost of its two cuts, which is the potential's less what the bare slabs gain in DFT. Band edges are those of the unstrained bulk crystals in HSE06, plus any spin–orbit shift from r²SCAN in VASP, lined up by the atoms' potentials in each slab's middle, and followed to the interface along any field there.", "check_against_measurements": {"summary": "The valence offsets were compared with published measurements on 103 pairs, whatever face was measured, and the conduction offsets on 40, many of them derived from measured gaps. They were 0.91 and 0.93 eV off (root mean square). Half of the valence offsets were within 0.38 eV, but 19 missed by over 1 eV, and the worst by 3.9 eV. Sorted afterwards, those with a face that is said to be made neutral by a partly filled plane, or with a warning of a field, did no better than predicting no change, and those with a gap of over 6 eV were about 1.2 eV off. The work and the dipole are unchecked. About a fifth of the library was added after this comparison: most of its magnets, ordered alloys and semimetals, every crystal of over 24 atoms, and those with Pr, Nd or a noble gas.", "properties": {"valence offset": {"bar": "missed, with a mean error in a change of 0.92 eV, against a bar of 0.35 and 1.76 for predicting no change", "least_change_taken_as_resolved": "0.95 eV"}, "conduction offset": {"bar": "missed, with a mean error in a change of 0.70 eV, against a bar of 0.35 and 1.42 for predicting no change", "least_change_taken_as_resolved": "0.95 eV"}}}, "warnings": ["Only those faces of SrY₂O₄ that have small cells were tried, so it may have one of lower energy.", "Only those faces of Y₂Ge₂O₇ that have small cells were tried, so it may have one of lower energy.", "Nothing tests how far the two crystals would react in time, or whether this interface could be grown. Other faces, endings or oxygen contents can give very different values."], "caution": "Some of these results are doubtful; see the notes after them.", "substrate": {"formula": "SrY2O4", "space_group": "Pnma", "lattice_lengths_A": [10.03, 3.404, 11.889], "face": "(100)", "cells_in_the_ending": 1, "outer_planes_before_relaxing": "Sr, O at 0.4 Å, O at 1.2 Å, Y₂O at 1.7 Å (the cut goes through a plane of Sr₂, and leaves it partly filled, with Sr)", "on_the_relaxed_bare_face": "each element's outermost atom lies at a depth of 0.0 Å for Sr, 0.2 Å for O and 1.4 Å for Y", "hse06_gap_eV": 5.3, "r2scan_rvv10_gap_without_spin_orbit_coupling_eV": 4.25, "spin_orbit_coupling_included": true, "bare_ionisation_energy_eV": 5.04, "bare_electron_affinity_eV": -0.26}, "film": {"formula": "Y2Ge2O7", "space_group": "P4_32_12", "lattice_lengths_A": [6.799, 6.799, 12.379], "face": "(100)", "cells_in_the_ending": 1, "outer_planes_before_relaxing": "O₂, O at 1.0 Å, Y₂GeO at 1.3 Å, GeO₂ at 1.8 Å (the cut goes through a plane of Y₂GeO₄, and leaves it partly filled, with O₂)", "on_the_relaxed_bare_face": "each element's outermost atom lies at a depth of 0.0 Å for O, 1.1 Å for Ge and 1.3 Å for Y", "note": "The lattice lengths are the unstrained crystal's, and the bare levels the strained film's.", "hse06_gap_eV": 5.83, "r2scan_rvv10_gap_without_spin_orbit_coupling_eV": 4.65, "spin_orbit_coupling_included": true, "bare_ionisation_energy_eV": 8.87, "bare_electron_affinity_eV": 3.04}, "fit": "1 cell of Y₂Ge₂O₇(100) on 2 of SrY₂O₄(100), with [010] along [010], in 80.9 Å² and 244 atoms; the film is strained by +0.1% and −4.0% in the plane and +1.5% along its normal", "values": {"valence_offset_eV": -2.23, "conduction_offset_eV": -1.7, "work_of_separation_J_per_m2": 1.2, "shortest_distance_across_A": 2.17, "interface_dipole_eV": 1.59, "alignment": "staggered (type II), with the lower conduction edge in Y₂Ge₂O₇ and the higher valence edge in SrY₂O₄"}, "standard_errors": {}, "definitions": {"valence_offset_eV": "The film's valence edge less the substrate's.", "conduction_offset_eV": "The film's conduction edge less the substrate's.", "work_of_separation_J_per_m2": "The energy to part the interface into two relaxed slabs, with the film still strained.", "shortest_distance_across_A": "The shortest distance between an atom of the substrate and one of the film.", "interface_dipole_eV": "How far joining raises the film's levels against the substrate's, from where a common vacuum level puts them."}, "search": ["the learned potential PET-MAD, with D3's dispersion, relaxed 32 placings, and has a work of separation of 1.29 J/m² for this one", "SrY₂O₄ ends, before relaxing and in one cell of its face, in Sr, O at 0.4 Å, O at 1.2 Å, Y₂O at 1.7 Å (the cut goes through a plane of Sr₂, and leaves it partly filled, with Sr)", "Y₂Ge₂O₇ ends, before relaxing and in one cell of its face, in O₂, O at 1.0 Å, Y₂GeO at 1.3 Å, GeO₂ at 1.8 Å (the cut goes through a plane of Y₂GeO₄, and leaves it partly filled, with O₂)", "Y₂Ge₂O₇ is chiral, and the search may have laid it in either hand"], "other_endings": [], "bonding": "shortest distance across 2.17 Å (Y–O, the film's atom first); contacts within 1.17 times their covalent radii and 0.7 Å of both atoms' shortest: Y–O 2.5 per nm² at 2.17 Å, O–Y 2.5 per nm² at 2.37–2.64 Å, O–Sr 2.5 per nm² at 2.37–2.46 Å, Y–Sr 1.2 per nm² at 3.87 Å", "structure": {"cell_A": [[6.808, 0.0, 0.0], [0.0, 11.888, 0.0], [0.0, 0.0, 56.0]], "symbols": "Sr O O Y Y O O O O Y Y O O Sr Sr O O Y Y O O O O Y Y O O Sr Sr O O Y Y O O O O Y Y O O Sr Sr O O Y Y O O O O Y Y O O Sr Sr O O Y Y O O O O Y Y O O Sr Sr O O Y Y O O O O Y Y O O Sr Sr O O Y Y O O O O Y Y O O Sr Sr O O Y Y O O O O Y Y O O Sr O O O Ge Y O Y Ge O O O O O O Ge Y O Y Ge O O O O O O Ge Y O Y Ge O O O O O O Ge Y O Y Ge O O O O O O Ge Y O Y Ge O O O O O O Ge Y O Y Ge O O O O O O Ge Y O Y Ge O O O O O O Ge Y O Y Ge O O O O O O Ge Y O Y Ge O O O O O O Ge Y O Y Ge O O O O O O Ge Y O Y Ge O O O O O O Ge Y O Y Ge O O O", "substrate_atoms": 112, "positions_from_the_learned_potential_A": [[2.56, 1.92, 7.1], [0.85, 3.63, 7.34], [0.85, 0.22, 8.0], [2.55, 4.66, 8.56], [2.55, 10.6, 8.72], [2.55, 6.8, 8.71], [0.85, 9.46, 9.34], [2.55, 2.53, 9.54], [0.85, 4.97, 10.13], [0.85, 1.36, 10.19], [0.85, 7.28, 10.0], [2.55, 11.65, 10.61], [2.55, 8.06, 11.51], [0.85, 10.02, 11.89], [2.55, 4.23, 11.88], [0.85, 2.06, 12.28], [0.85, 5.71, 13.13], [2.55, 1.33, 13.62], [2.55, 7.26, 13.62], [2.55, 10.97, 13.65], [0.85, 8.52, 14.25], [2.55, 3.37, 14.54], [0.85, 0.92, 15.15], [0.85, 4.63, 15.17], [0.85, 10.56, 15.17], [2.55, 6.18, 15.66], [2.55, 9.8, 16.52], [0.85, 7.73, 16.88], [2.55, 1.78, 16.93], [0.85, 3.86, 17.29], [0.85, 0.23, 18.14], [2.55, 4.62, 18.63], [2.55, 10.57, 18.64], [2.55, 6.87, 18.66], [0.85, 9.32, 19.26], [2.55, 2.57, 19.56], [0.85, 5.02, 20.16], [0.85, 1.31, 20.18], [0.85, 7.27, 20.19], [2.55, 11.66, 20.68], [2.56, 8.07, 21.47], [0.85, 10.18, 21.91], [2.61, 4.1, 21.95], [0.86, 2.04, 22.36], [0.89, 5.74, 23.03], [2.54, 1.38, 23.88], [2.57, 7.28, 23.56], [2.48, 11.01, 23.74], [0.88, 8.54, 24.17], [2.62, 3.51, 24.55], [0.68, 0.94, 25.53], [0.9, 4.74, 24.96], [0.78, 10.53, 25.19], [2.43, 6.29, 25.64], [2.42, 9.72, 26.67], [0.74, 7.72, 26.71], [5.96, 1.92, 7.1], [4.26, 3.63, 7.34], [4.25, 0.22, 8.0], [5.96, 4.66, 8.56], [5.96, 10.6, 8.72], [5.96, 6.8, 8.71], [4.26, 9.46, 9.34], [5.96, 2.53, 9.54], [4.25, 4.97, 10.13], [4.26, 1.36, 10.19], [4.26, 7.28, 10.0], [5.96, 11.65, 10.61], [5.96, 8.06, 11.51], [4.25, 10.02, 11.89], [5.96, 4.23, 11.88], [4.25, 2.06, 12.28], [4.25, 5.71, 13.13], [5.96, 1.33, 13.62], [5.96, 7.26, 13.62], [5.96, 10.97, 13.65], [4.25, 8.52, 14.25], [5.96, 3.37, 14.54], [4.25, 0.92, 15.15], [4.25, 4.63, 15.17], [4.25, 10.56, 15.17], [5.96, 6.18, 15.66], [5.96, 9.8, 16.52], [4.25, 7.73, 16.88], [5.96, 1.78, 16.93], [4.25, 3.86, 17.29], [4.25, 0.23, 18.14], [5.96, 4.62, 18.63], [5.96, 10.57, 18.64], [5.96, 6.87, 18.66], [4.25, 9.32, 19.26], [5.96, 2.57, 19.56], [4.25, 5.02, 20.16], [4.25, 1.31, 20.18], [4.25, 7.27, 20.19], [5.96, 11.66, 20.68], [5.96, 8.07, 21.48], [4.24, 10.19, 21.93], [5.95, 4.15, 21.93], [4.21, 2.03, 22.35], [4.27, 5.75, 23.18], [5.9, 1.41, 23.85], [5.94, 7.33, 23.57], [5.96, 11.01, 23.68], [4.21, 8.6, 24.15], [5.99, 3.59, 24.32], [4.23, 0.84, 25.12], [4.36, 4.62, 25.33], [4.27, 10.59, 25.23], [6.09, 6.25, 25.53], [5.97, 9.54, 26.33], [4.21, 7.81, 26.66], [2.12, 8.13, 48.9], [1.26, 3.53, 47.39], [0.01, 6.32, 47.97], [0.76, 7.99, 47.81], [3.76, 8.43, 47.53], [6.04, 8.92, 47.84], [6.12, 11.1, 46.88], [0.41, 4.98, 46.91], [1.29, 10.61, 47.06], [3.95, 10.43, 46.82], [0.02, 1.35, 46.66], [1.77, 8.11, 46.35], [5.75, 4.51, 46.0], [1.46, 5.57, 45.64], [2.52, 11.0, 45.93], [3.63, 5.2, 45.4], [3.19, 3.17, 45.64], [5.24, 2.24, 45.36], [1.53, 2.29, 46.02], [4.24, 7.45, 45.49], [5.32, 0.09, 45.01], [2.63, 0.85, 45.73], [6.04, 9.57, 44.49], [2.33, 10.21, 44.34], [0.65, 2.77, 44.46], [5.26, 8.01, 44.13], [1.97, 7.95, 44.18], [6.71, 7.12, 43.89], [0.24, 4.93, 43.81], [5.64, 11.07, 43.62], [4.84, 5.02, 43.52], [2.34, 5.73, 43.36], [5.18, 2.08, 43.16], [4.06, 8.06, 42.88], [0.13, 11.59, 42.54], [4.42, 11.01, 42.44], [3.59, 5.12, 42.32], [2.24, 10.82, 42.14], [2.47, 1.11, 41.99], [0.4, 1.92, 41.95], [3.97, 1.98, 41.94], [1.67, 8.6, 41.88], [0.23, 4.09, 41.72], [3.26, 3.54, 41.63], [6.67, 6.52, 40.9], [3.64, 5.97, 40.8], [5.07, 1.46, 40.65], [0.57, 8.09, 40.58], [3.8, 8.14, 40.57], [5.88, 8.95, 40.53], [5.64, 11.13, 40.38], [0.19, 4.94, 40.2], [1.01, 10.94, 40.08], [3.54, 10.36, 39.99], [0.68, 2.11, 39.75], [1.76, 8.05, 39.32], [5.72, 4.42, 39.08], [1.43, 5.0, 38.99], [2.26, 10.88, 38.87], [3.61, 5.18, 38.69], [3.38, 3.01, 38.54], [5.46, 2.2, 38.5], [1.88, 2.14, 38.49], [4.18, 7.41, 38.42], [5.61, 0.02, 38.27], [2.59, 0.57, 38.18], [6.0, 9.49, 37.43], [2.21, 10.04, 37.35], [0.78, 2.66, 37.2], [5.28, 7.92, 37.13], [2.05, 7.87, 37.12], [6.78, 7.05, 37.09], [0.21, 4.88, 36.93], [5.66, 11.07, 36.75], [4.84, 5.07, 36.63], [2.31, 5.65, 36.53], [5.17, 2.01, 36.3], [4.09, 7.95, 35.87], [0.13, 11.59, 35.64], [4.42, 11.01, 35.54], [3.59, 5.12, 35.42], [2.24, 10.82, 35.24], [2.47, 1.11, 35.09], [0.4, 1.92, 35.05], [3.97, 1.98, 35.04], [1.67, 8.6, 34.97], [0.23, 4.09, 34.82], [3.26, 3.54, 34.73], [6.67, 6.52, 34.0], [3.64, 5.97, 33.9], [5.07, 1.46, 33.75], [0.57, 8.09, 33.68], [3.8, 8.14, 33.67], [5.88, 8.95, 33.63], [5.64, 11.13, 33.48], [0.19, 4.94, 33.3], [1.02, 10.9, 33.17], [3.54, 10.35, 33.05], [0.62, 2.05, 32.72], [1.77, 7.96, 32.45], [5.75, 4.35, 32.21], [1.38, 5.13, 32.04], [2.25, 10.86, 31.96], [3.62, 5.07, 31.88], [3.25, 2.93, 31.64], [5.34, 2.1, 31.41], [1.76, 2.05, 31.42], [4.28, 7.29, 31.48], [5.7, 11.82, 31.32], [2.5, 0.48, 31.08], [6.17, 9.39, 30.4], [2.2, 9.87, 30.52], [0.69, 2.65, 30.11], [5.2, 7.96, 30.1], [1.98, 7.75, 30.36], [6.64, 6.98, 29.63], [0.15, 4.81, 30.17], [5.87, 11.06, 29.74], [4.78, 4.53, 29.95], [2.28, 5.62, 29.62], [5.04, 1.64, 29.24], [3.81, 8.08, 29.05], [0.43, 11.63, 28.81], [4.61, 10.87, 28.63], [3.6, 4.87, 28.68], [2.55, 10.86, 28.54], [2.66, 0.96, 27.66], [0.39, 1.59, 27.63], [4.01, 2.06, 27.89], [2.8, 3.43, 28.07], [4.49, 5.6, 27.45], [5.3, 2.76, 26.92]], "relaxed_positions_A": [[2.56, 1.92, 7.1], [0.85, 3.63, 7.34], [0.85, 0.22, 8.0], [2.55, 4.66, 8.56], [2.55, 10.6, 8.72], [2.55, 6.8, 8.71], [0.85, 9.46, 9.34], [2.55, 2.53, 9.54], [0.85, 4.97, 10.13], [0.85, 1.36, 10.19], [0.85, 7.28, 10.0], [2.55, 11.65, 10.61], [2.55, 8.06, 11.51], [0.85, 10.02, 11.89], [2.55, 4.23, 11.88], [0.85, 2.06, 12.28], [0.85, 5.71, 13.13], [2.55, 1.33, 13.62], [2.55, 7.26, 13.62], [2.55, 10.97, 13.65], [0.85, 8.52, 14.25], [2.55, 3.37, 14.54], [0.85, 0.92, 15.15], [0.85, 4.63, 15.17], [0.85, 10.56, 15.17], [2.55, 6.18, 15.66], [2.55, 9.8, 16.52], [0.85, 7.73, 16.88], [2.55, 1.78, 16.93], [0.85, 3.86, 17.29], [0.85, 0.23, 18.14], [2.55, 4.62, 18.63], [2.55, 10.57, 18.64], [2.55, 6.87, 18.66], [0.85, 9.32, 19.26], [2.55, 2.57, 19.56], [0.85, 5.02, 20.16], [0.85, 1.31, 20.18], [0.85, 7.27, 20.19], [2.55, 11.66, 20.68], [2.56, 8.07, 21.49], [0.85, 10.17, 21.88], [2.6, 4.09, 21.92], [0.86, 2.05, 22.38], [0.89, 5.73, 23.04], [2.55, 1.39, 23.87], [2.58, 7.27, 23.55], [2.49, 11.01, 23.74], [0.88, 8.52, 24.2], [2.62, 3.5, 24.57], [0.68, 0.93, 25.54], [0.9, 4.74, 24.95], [0.78, 10.53, 25.16], [2.44, 6.27, 25.64], [2.43, 9.74, 26.67], [0.75, 7.73, 26.67], [5.96, 1.92, 7.1], [4.26, 3.63, 7.34], [4.25, 0.22, 8.0], [5.96, 4.66, 8.56], [5.96, 10.6, 8.72], [5.96, 6.8, 8.71], [4.26, 9.46, 9.34], [5.96, 2.53, 9.54], [4.25, 4.97, 10.13], [4.26, 1.36, 10.19], [4.26, 7.28, 10.0], [5.96, 11.65, 10.61], [5.96, 8.06, 11.51], [4.25, 10.02, 11.89], [5.96, 4.23, 11.88], [4.25, 2.06, 12.28], [4.25, 5.71, 13.13], [5.96, 1.33, 13.62], [5.96, 7.26, 13.62], [5.96, 10.97, 13.65], [4.25, 8.52, 14.25], [5.96, 3.37, 14.54], [4.25, 0.92, 15.15], [4.25, 4.63, 15.17], [4.25, 10.56, 15.17], [5.96, 6.18, 15.66], [5.96, 9.8, 16.52], [4.25, 7.73, 16.88], [5.96, 1.78, 16.93], [4.25, 3.86, 17.29], [4.25, 0.23, 18.14], [5.96, 4.62, 18.63], [5.96, 10.57, 18.64], [5.96, 6.87, 18.66], [4.25, 9.32, 19.26], [5.96, 2.57, 19.56], [4.25, 5.02, 20.16], [4.25, 1.31, 20.18], [4.25, 7.27, 20.19], [5.96, 11.66, 20.68], [5.96, 8.07, 21.49], [4.24, 10.18, 21.9], [5.96, 4.14, 21.91], [4.21, 2.04, 22.36], [4.27, 5.73, 23.2], [5.9, 1.42, 23.83], [5.94, 7.31, 23.56], [5.96, 11.01, 23.69], [4.22, 8.58, 24.16], [6.0, 3.58, 24.34], [4.24, 0.85, 25.15], [4.36, 4.62, 25.32], [4.28, 10.6, 25.21], [6.1, 6.24, 25.54], [5.98, 9.56, 26.34], [4.23, 7.81, 26.65], [2.1, 8.13, 48.9], [1.25, 3.53, 47.39], [-0.01, 6.32, 47.97], [0.74, 7.99, 47.81], [3.74, 8.43, 47.53], [6.03, 8.92, 47.84], [6.1, 11.1, 46.88], [0.39, 4.98, 46.91], [1.28, 10.61, 47.06], [3.93, 10.43, 46.81], [0.01, 1.36, 46.66], [1.76, 8.11, 46.35], [5.73, 4.51, 45.99], [1.45, 5.58, 45.63], [2.51, 11.0, 45.93], [3.61, 5.21, 45.4], [3.18, 3.17, 45.64], [5.22, 2.24, 45.36], [1.52, 2.3, 46.02], [4.22, 7.45, 45.49], [5.3, 0.09, 45.01], [2.62, 0.85, 45.72], [6.03, 9.58, 44.49], [2.32, 10.21, 44.34], [0.64, 2.77, 44.46], [5.24, 8.01, 44.13], [1.96, 7.95, 44.18], [6.7, 7.12, 43.88], [0.22, 4.93, 43.81], [5.63, 11.07, 43.62], [4.82, 5.02, 43.51], [2.33, 5.73, 43.36], [5.17, 2.08, 43.16], [4.04, 8.06, 42.88], [0.12, 11.59, 42.53], [4.4, 11.01, 42.44], [3.58, 5.13, 42.32], [2.22, 10.83, 42.14], [2.46, 1.11, 41.99], [0.38, 1.92, 41.95], [3.96, 1.98, 41.94], [1.65, 8.6, 41.87], [0.22, 4.1, 41.71], [3.24, 3.55, 41.63], [6.65, 6.52, 40.89], [3.62, 5.97, 40.8], [5.06, 1.46, 40.64], [0.55, 8.09, 40.58], [3.78, 8.14, 40.57], [5.86, 8.96, 40.53], [5.62, 11.13, 40.38], [0.17, 4.94, 40.2], [1.0, 10.94, 40.08], [3.52, 10.37, 39.99], [0.67, 2.11, 39.75], [1.75, 8.06, 39.32], [5.7, 4.42, 39.08], [1.42, 5.0, 38.99], [2.24, 10.89, 38.87], [3.6, 5.19, 38.69], [3.36, 3.01, 38.54], [5.44, 2.2, 38.5], [1.86, 2.15, 38.49], [4.16, 7.41, 38.42], [5.6, 0.02, 38.26], [2.57, 0.58, 38.18], [5.99, 9.49, 37.43], [2.2, 10.04, 37.35], [0.76, 2.66, 37.19], [5.27, 7.92, 37.13], [2.04, 7.87, 37.12], [6.76, 7.05, 37.09], [0.2, 4.88, 36.93], [5.65, 11.07, 36.75], [4.82, 5.07, 36.63], [2.3, 5.65, 36.53], [5.15, 2.01, 36.3], [4.07, 7.96, 35.87], [0.12, 11.59, 35.63], [4.4, 11.01, 35.54], [3.58, 5.13, 35.42], [2.22, 10.83, 35.24], [2.46, 1.11, 35.09], [0.38, 1.92, 35.05], [3.96, 1.98, 35.04], [1.65, 8.6, 34.97], [0.22, 4.1, 34.81], [3.24, 3.55, 34.73], [6.65, 6.52, 33.99], [3.62, 5.97, 33.9], [5.06, 1.46, 33.74], [0.55, 8.09, 33.68], [3.78, 8.14, 33.67], [5.86, 8.96, 33.63], [5.62, 11.13, 33.48], [0.17, 4.94, 33.3], [1.01, 10.88, 33.19], [3.52, 10.36, 33.07], [0.61, 2.04, 32.78], [1.76, 7.97, 32.45], [5.73, 4.36, 32.23], [1.37, 5.12, 32.04], [2.23, 10.85, 31.96], [3.6, 5.08, 31.86], [3.23, 2.94, 31.68], [5.32, 2.11, 31.39], [1.75, 2.06, 31.47], [4.28, 7.3, 31.51], [5.7, 11.83, 31.34], [2.49, 0.49, 31.13], [6.17, 9.38, 30.43], [2.21, 9.88, 30.54], [0.66, 2.65, 30.17], [5.18, 7.97, 30.11], [1.95, 7.76, 30.34], [6.62, 6.98, 29.66], [0.14, 4.81, 30.16], [5.86, 11.06, 29.76], [4.77, 4.51, 29.97], [2.3, 5.62, 29.66], [4.97, 1.62, 29.27], [3.79, 8.06, 29.06], [0.43, 11.64, 28.84], [4.6, 10.84, 28.67], [3.6, 4.87, 28.69], [2.54, 10.86, 28.52], [2.64, 0.97, 27.66], [0.37, 1.57, 27.58], [3.99, 2.06, 27.88], [2.79, 3.44, 28.07], [4.5, 5.61, 27.47], [5.31, 2.77, 26.95]], "largest_force_eV_per_A": 0.049}, "notes_on_the_results": {"warnings": ["SrY₂O₄'s bare levels, and so the dipole, are those of its partly filled plane, and may be far from a real surface's. So may the line-up, where the crystals hardly bond.", "Y₂Ge₂O₇'s bare levels, and so the dipole, are those of its partly filled plane, and may be far from a real surface's. So may the line-up, where the crystals hardly bond.", "The joined cell has rearranged, moving an atom of O in Y₂Ge₂O₇ by 1.3 Å, and another search could end elsewhere.", "Alone, the slab of Y₂Ge₂O₇ has rearranged, moving an atom of O by 1.8 Å. Its bare levels are that slab's, and the work is measured against it."]}, "run_times": ["structure search with the learned potential PET-MAD and D3 (244 atoms): 788 s on 16 vCPUs (AMD EPYC).", "r²SCAN+rVV10 potentials and edges of a bulk crystal in our DFT code, 2 runs (28 to 44 atoms): 9 to 14 s each on 16 vCPUs (AMD EPYC).", "HSE06 band edges of a bulk crystal in our DFT code, 2 runs (28 to 44 atoms): 7 to 17 s each on 60 vCPUs (AMD EPYC).", "r²SCAN+rVV10 relaxation of a slab in our DFT code, 3 runs (112 to 244 atoms): 192 to 2,385 s each on 16 vCPUs (Intel Xeon).", "r²SCAN+rVV10 single point of a slab in our DFT code, 3 runs (112 to 244 atoms): 57 to 637 s each on 16 vCPUs (AMD EPYC, Intel Xeon)."]}